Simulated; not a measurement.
{"property": "how strain changes a point defect's energies", "host": "monoclinic ZrO2", "formula": "ZrO2", "defect": "Mg on a site of Zr paired with Mg on a site of Zr", "symbol": "Mg_Zr–Mg_Zr", "method": "Plane-wave PAW DFT, in a supercell of 144 sites with one k-point away from Γ, Gaussian smearing of 0.01 eV and no symmetry, at 0 K and without vibrations, dispersion or spin–orbit coupling. Each charge starts from its own lowest site, structure and spin, which a search of many sites, rebonded shapes and random moves had found in r²SCAN and HSE06, without strain and with an older build. HSE06 relaxed the atoms to 0.005 eV/Å without strain, and to 0.01 at each strain of the series. DD-r²SCAN and r²SCAN each moved the atoms again, without strain. Each method has its own lattice and elastic constants, and its cutoff's middle is 510 eV in HSE06, 570 eV in DD-r²SCAN and 570 eV in r²SCAN. DD-r²SCAN is a dielectric-dependent global hybrid on r²SCAN, whose 20.6% of exact exchange is the inverse of r²SCAN's optical permittivity. Each relaxed cell was searched for lower electronic states. A strained one starts from the unstrained structure and magnetic order, so another form may come lower under strain. Dipoles come from the stress less the perfect supercell's, averaged over the defect's own symmetry. Charged formation energies have Kumagai and Oba's correction, with r²SCAN's static permittivity and its slope in the strain. Their dipoles take the band edge's own slope, in place of the program's estimated offset.", "known_error": "Against measurements, and as a share of their mean size, HSE06 missed the volumes of 12 dopants in Si, Ge, GaAs and diamond by 20% on average, the pressure shifts of 16 levels in Si, Ge, GaAs and InP by 19%, and the traceless dipoles of 6 defects in Si and diamond by 26%, with every clear sign right. Most of those levels' shifts are largely the band's own. No other host was checked, and so no oxide or nitride.", "definitions": "Strain and stress are positive in tension. The conventional cell's a lies along x and its b in the plane of x and y, and tensors are listed as xx, yy, zz, yz, xz and xy. The elastic dipole is minus the formation energy's slope in the strain, with the atoms' chemical potentials fixed. The relaxation volume is that energy's slope in the pressure, where 1 Å³ is 6.24 meV/GPa. It's the crystal's change of volume at a fixed number of sites. An atom's listed neighbours are only its nearest, and may leave out bonds that are over about a tenth longer. A charged defect's values depend on where its electrons go, and have the Fermi level tied to the valence band's top unless they name the conduction band. Where a strain splits either edge, dipoles and slopes take its mean, while the series takes the highest valence state and the lowest conduction one. Under biaxial strain the crystal is a film on the named plane with a free face, and under uniaxial stress a bar along the named direction with free sides, both by linear elasticity. The values hold only for the printed form and its copies under the host's symmetry. Any form on an unlike site or along an unlike bond wasn't strained, though it can lie close in energy and have slopes of the other sign.", "notes": ["At the charge -4: In the search this pair lay above its separated parts at every Fermi level, so it isn't bound, and would last only while they can't move.", "By the search it can also take the charge -1 and 0, at which it wasn't strained."], "host_crystal": {"space_group": "P2_1/c", "a_b_c_Å": {"HSE06": [5.15, 5.197, 5.323], "DD-r²SCAN": [5.135, 5.199, 5.305], "r²SCAN": [5.153, 5.225, 5.33]}, "β_in_HSE06_degrees": 99.6, "volume_per_atom_Å3": {"HSE06": 11.71, "DD-r²SCAN": 11.65, "r²SCAN": 11.8}, "bulk_modulus_GPa": {"HSE06": 203, "DD-r²SCAN": 185, "r²SCAN": 176}, "elastic_constants_in_HSE06_GPa": {"C11": 344, "C12": 177, "C13": 107, "C15": 45, "C22": 393, "C23": 170, "C25": -6, "C33": 293, "C35": 1, "C44": 87, "C46": -10, "C55": 92, "C66": 130}, "band_gap_eV": {"HSE06": 5.3, "DD-r²SCAN": 6.02, "r²SCAN": 4.15}, "gap_under_pressure_meV_per_GPa": {"HSE06": -3.6, "DD-r²SCAN": 1.9, "r²SCAN": 0.8}, "dipole_to_add_per_unit_charge_for_the_conduction_band_in_HSE06_eV": [0.1, 3.7, -3.5, 0.0, -2.1, 0.0]}, "states": [{"charge": -2, "net_spin_μB": 0, "structure_in_HSE06": {"point_group_within_0.1_Å": "1", "in_words": "One Mg has 6 O at 2.06 to 2.34 Å, and lies 0.16 Å from a site of Zr, which in the perfect crystal has 7 neighbours at a mean 2.15 Å. One Mg has 7 O at 2.03 to 2.33 Å, and lies 0.21 Å from a site of Zr, which in the perfect crystal has 7 neighbours at a mean 2.15 Å. The host's other largest moves are O by 0.94 Å and O by 0.55 Å.", "nearest_atoms_Å": ["Mg -0.24 -1.20 1.35", "Mg 0.24 1.20 -1.35", "O 0.85 2.55 0.04", "O 0.41 -2.65 2.67", "O -1.97 -2.16 0.77", "O -0.94 -0.45 -1.60", "O -1.46 0.36 1.92", "O -1.57 2.17 -1.76", "O 1.22 -0.07 0.25", "O 1.30 2.60 -2.64", "O 0.90 -0.06 2.95", "O 1.72 -0.10 -2.48", "O 0.84 -2.76 -0.01", "O -0.90 -0.02 -2.99"]}, "Bader_charges_and_volumes_in_HSE06": "Mg +1.77 e and 5.1 Å³; Mg +1.77 e and 4.9 Å³; the perfect host's O -1.36 e and 12.7 Å³; the perfect host's Zr +2.73 e and 9.8 Å³", "elastic_dipole_eV": {"HSE06": [5.6, -6.7, -7.0, 1.3, 2.0, -2.2], "DD-r²SCAN": [7.1, -8.5, -2.8, 1.3, 1.0, -2.4], "r²SCAN": [6.7, -7.9, -3.1, 1.1, 1.3, -2.4]}, "relaxation_volume_Å3": {"HSE06": -1.8, "DD-r²SCAN": 1.0, "r²SCAN": 0.6}, "relaxation_volume_with_the_Fermi_level_at_the_conduction_band_Å3": {"HSE06": -0.7, "DD-r²SCAN": 0.4, "r²SCAN": 0.4}, "slopes_of_the_formation_energy": {"meV_per_%_of_biaxial_strain": {"(0 0 1)": {"HSE06": -47, "DD-r²SCAN": -12, "r²SCAN": -15}}, "meV_per_%_of_strain_under_uniaxial_stress": {"[1 0 0]": {"HSE06": -82, "DD-r²SCAN": -103, "r²SCAN": -95}}}}, {"charge": -4, "net_spin_μB": 0, "structure_in_HSE06": {"point_group_within_0.1_Å": "1", "in_words": "One Mg has 6 O at 2.02 to 2.29 Å, and lies on a site of Zr, which in the perfect crystal has 7 neighbours at a mean 2.15 Å. One Mg has 6 O at 2.02 to 2.27 Å, and lies on a site of Zr, which in the perfect crystal has 7 neighbours at a mean 2.15 Å.", "nearest_atoms_Å": ["Mg -0.21 1.44 1.29", "Mg 0.21 -1.44 -1.29", "O -1.94 0.41 1.07", "O -1.48 -0.38 -1.58", "O -0.90 -3.00 -0.49", "O 1.01 -0.10 0.17", "O -1.34 3.04 2.14", "O -0.95 2.23 -0.55", "O -0.51 -2.19 -3.19", "O 0.51 0.04 2.83", "O 1.45 2.65 0.39", "O 1.88 -2.62 -2.24", "O 1.42 0.10 -2.49"]}, "Bader_charges_and_volumes_in_HSE06": "Mg +1.77 e and 4.9 Å³; Mg +1.77 e and 4.9 Å³", "elastic_dipole_eV": {"HSE06": [15.0, -1.3, -4.6, 0.3, 0.9, -0.4], "DD-r²SCAN": [17.0, -3.2, 0.7, 0.4, 0.1, -0.4], "r²SCAN": [16.0, -3.4, 0.3, 0.4, 0.4, -0.4]}, "relaxation_volume_Å3": {"HSE06": 2.8, "DD-r²SCAN": 6.7, "r²SCAN": 6.2}, "relaxation_volume_with_the_Fermi_level_at_the_conduction_band_Å3": {"HSE06": 5.1, "DD-r²SCAN": 5.4, "r²SCAN": 5.8}, "slopes_of_the_formation_energy": {"meV_per_%_of_biaxial_strain": {"(0 0 1)": {"HSE06": -178, "DD-r²SCAN": -131, "r²SCAN": -121}}, "meV_per_%_of_strain_under_uniaxial_stress": {"[1 0 0]": {"HSE06": -157, "DD-r²SCAN": -184, "r²SCAN": -172}}}}], "levels": [{"transition": "(-2/-4)", "notes": ["These charges' lowest forms are different centres, on unlike sites, along unlike axes or with their parts exchanged. So this level and its shifts hold only if the defect can move from one to the other."], "above_the_valence_band_eV": {"HSE06": 1.99, "DD-r²SCAN": 2.3, "r²SCAN": 1.15}, "growth_of_its_distance_from_the_valence_band_meV_per_GPa": {"HSE06": 14, "DD-r²SCAN": 18, "r²SCAN": 18}, "growth_of_its_distance_from_the_conduction_band_meV_per_GPa": {"HSE06": -18, "DD-r²SCAN": -16, "r²SCAN": -17}}], "agreement_of_the_methods": "Each of the defect's volumes and slopes has 3 methods. Of the 9 that aren't close to zero, they differ on the sign of 1 (the volume of the charge -2), and their range is a median 21% of the largest size. They agree on the order of the charges' volumes.", "series_in_HSE06": {"hydrostatic_pressure": {"volume_change_%": [-1.5, 0.0, 1.5], "pressure_GPa": [2.91, 0.0, -3.05], "band_gap_eV": [5.294, 5.296, 5.311], "charge_-2": {"change_in_formation_energy_meV": [-5, 0, 50], "mean_distance_from_Mg_to_its_5_nearest_O_Å": [2.11, 2.124, 2.136], "mean_distance_from_Mg_to_its_6_nearest_O_Å": [2.134, 2.147, 2.162]}, "charge_-4": {"change_in_formation_energy_meV": [96, 0, -37], "mean_distance_from_Mg_to_its_5_nearest_O_Å": [2.132, 2.139, 2.147]}, "(-2/-4)_between_different_centres_above_the_valence_band_eV": [2.042, 1.992, 1.948]}, "biaxial_strain_on_(0 0 1)": {"strain_%": [-2.0, -1.0, 0.0, 1.0, 2.0], "stress_GPa": [-8.19, -4.09, 0.0, 3.97, 7.74], "volume_change_per_unit_strain": 1.05, "band_gap_eV": [5.553, 5.396, 5.296, 5.226, 5.17], "rise_of_the_valence_top_beyond_its_mean_slope_meV": [-42, -12, 0, -10, -36], "charge_-2": {"change_in_formation_energy_meV": [115, 53, 0, -49, -101], "mean_distance_from_Mg_to_its_5_nearest_O_Å": [2.105, 2.114, 2.124, 2.135, 2.147], "mean_distance_from_Mg_to_its_6_nearest_O_Å": [2.114, 2.13, 2.147, 2.164, 2.181]}, "charge_-4": {"change_in_formation_energy_meV": [432, 202, 0, -165, -308], "mean_distance_from_Mg_to_its_5_nearest_O_Å": [2.104, 2.122, 2.139, 2.154, 2.168]}, "(-2/-4)_between_different_centres_above_the_valence_band_eV": [2.151, 2.066, 1.992, 1.934, 1.888]}, "uniaxial_stress_along_[1 0 0]": {"strain_%": [-1.0, 0.0, 1.0], "stress_GPa": [-2.3, 0.0, 2.43], "volume_change_per_unit_strain": 0.47, "band_gap_eV": [5.296, 5.296, 5.285], "charge_-2": {"change_in_formation_energy_meV": [83, 0, -76], "mean_distance_from_Mg_to_its_5_nearest_O_Å": [2.115, 2.124, 2.134], "mean_distance_from_Mg_to_its_6_nearest_O_Å": [2.142, 2.147, 2.152]}, "charge_-4": {"change_in_formation_energy_meV": [164, 0, -158], "mean_distance_from_Mg_to_its_5_nearest_O_Å": [2.136, 2.139, 2.143]}, "(-2/-4)_between_different_centres_above_the_valence_band_eV": [2.032, 1.992, 1.951]}}, "run_times": ["HSE06 relaxation and search for lower states of the perfect supercell, in the DFT code (144 atoms): 37 s on one H200.", "HSE06 relaxation and search for lower states, in the DFT code, 2 runs (144 atoms): 33 to 34 s each on one H100.", "HSE06 relaxations and searches for lower states under strain of the perfect supercell, in the DFT code, 2 runs (144 atoms): 54 to 107 s each on one H100.", "HSE06 relaxations and searches for lower states under strain of the perfect supercell, in the DFT code (144 atoms): 51 s on one H200.", "HSE06 relaxations and searches for lower states under strain, in the DFT code, 2 runs (144 atoms): 214 to 255 s each on one H100.", "DD-r²SCAN relaxation and search for lower states of the perfect supercell, in the DFT code (144 atoms): 49 s on one H200.", "DD-r²SCAN relaxation and search for lower states, in the DFT code, 2 runs (144 atoms): 45 to 53 s each on one H100.", "r²SCAN relaxation and search for lower states of the perfect supercell, in the DFT code (144 atoms): 147 s on 8 vCPUs (AMD EPYC).", "r²SCAN relaxation and search for lower states, in the DFT code, 2 runs (144 atoms): 249 to 320 s each on 8 vCPUs (AMD EPYC 9755)."]}